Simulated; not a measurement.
{"formula": "FrCl4", "space_group": "P2_1/c", "property": "relaxed structure and formation energy", "method": {"name": "r²SCAN+rVV10", "program": "dft", "known_error": "On compounds with a large volume per atom in our tests, it missed measured formation enthalpies by 0.06 eV per atom and volumes by 1.7% on average."}, "notes": ["The values with spin–orbit coupling rest on a further run, with no atom moved. All the others leave it out.", "The hull is built from a list of measured and predicted phases of these elements, in the same method. Most of those were relaxed by a learned potential and then loosely by DFT, which in a few left the potential's cell as it was.", "A label such as Cl1 counts that element's sites, in the structure's order.", "The formation energy is relative to bcc Fr (a calculated form, as the solid has never been made) and Cl₂ molecules.", "Nearly all the compounds of Fr from which the hull is built are copies of like elements' compounds, so a missing competing phase is likelier than usual.", "DFT overbinds the Cl₃⁻ ion. In our test of the free ion, Cl⁻ and Cl₂ bind by 1.07 eV in CCSD(T), but by 1.50 in r²SCAN and 1.29 in HSE06. So a crystal that holds it can seem more stable than it is, by about that difference for each ion. In our tests on three salts of Br₃⁻ and I₃⁻, which are measured from the solid halogens, r²SCAN and HSE06 differed by under 0.1 eV, against 0.6 to 0.7 for those of F₃⁻.", "Francium has no stable isotope, so this crystal is radioactive.", "The gap of a halide in r²SCAN+rVV10 is typically 25 to 35% too narrow, by our tests."], "structure": {"cell": {"a": 8.906, "b": 7.565, "c": 10.595, "beta": 115.25}, "sites": [["Fr", "4e", 0.2226, 0.1495, 0.3087], ["Cl", "4e", 0.0514, 0.6254, 1.0005], ["Cl", "4e", 0.1792, 0.5454, 0.4713], ["Cl", "4e", 0.3634, 0.6953, 0.3976], ["Cl", "4e", 0.4718, 0.1494, 0.6717]], "relaxed_in": "r²SCAN+rVV10", "before_relaxation": {"source": "a guess, made by putting other elements into another crystal's structure, with its cell estimated from like compounds, by learned potentials and a fit to DFT's volumes", "space_group": "P2_1/c", "cell": {"a": 9.328, "b": 7.729, "c": 10.53, "beta": 112.08}, "sites": [["Fr", "4e", 0.2217, 0.1354, 0.2958], ["Cl", "4e", 0.049, 0.6251, 0.9957], ["Cl", "4e", 0.1703, 0.5378, 0.4523], ["Cl", "4e", 0.37, 0.7, 0.3981], ["Cl", "4e", 0.4567, 0.1383, 0.6531]]}}, "values": {"formation_energy_eV_per_atom": -1.074, "energy_above_hull_meV_per_atom": 14, "band_gap_eV": 2.79, "gap_is_direct": false, "least_direct_gap_eV": 2.81, "density_g_per_cm3": 3.75, "volume_Å3_per_atom": 32.28, "magnetic_order": "none", "formation_energy_with_spin_orbit_eV_per_atom": -1.074, "band_gap_with_spin_orbit_eV": 2.78, "least_direct_gap_with_spin_orbit_eV": 2.79, "dimensions_of_bonding": 3, "is_polar": false, "nearest_neighbours_Å": {"Cl–Cl": 2.1, "Fr–Cl": 3.48}, "neighbours": {"Fr": "11 Cl at 3.48 to 3.86 Å [1 more Cl at 4.30 Å]", "Cl1": "1 Cl at 2.10 Å and 3 Fr (1 at 3.57, 1 at 3.66 and 1 at 3.78 Å)", "Cl2": "1 Cl at 2.38 Å and 3 Fr (1 at 3.56, 1 at 3.63 and 1 at 3.73 Å)", "Cl3": "2 Cl at 2.23 and 2.38 Å (177° apart) and 2 Fr at 3.64 and 3.86 Å", "Cl4": "1 Cl at 2.23 Å and 3 Fr (2 at 3.48 and 1 at 3.53 Å)"}, "lowest_mixture_of_other_formulas": [{"formula": "FrCl5", "space_group": "C2/m", "share_of_atoms": 0.6, "formation_energy_eV_per_atom": -0.95, "structure_is_by_analogy": true}, {"formula": "FrCl3", "space_group": "Pnma", "share_of_atoms": 0.4, "formation_energy_eV_per_atom": -1.294, "structure_is_by_analogy": true}], "energy_above_that_mixture_meV_per_atom": 14}, "notes_on_the_results": {"notes": ["DFT reaches this structure both by itself and after a learned potential has taken the relaxation's first steps. No distortion of lower symmetry was looked for, except any that an order of spins or orbitals brings, so the crystal may be unstable against one.", "Another structure of this formula, one built by analogy with a form of RbCl₄, in space group P1, lies 9 meV per atom above the crystal.", "The relaxed crystal is itself among the listed phases, one built by analogy with a form of CsI₄.", "No moments survive from a start with parallel spins.", "The band gap is indirect, from the zone-boundary point k = (0.5, 0, 0) to a point near k = (0.12, 0.38, −0.03). The least direct gap lies at a point near k = (0.08, 0.42, 0.06). Here k is in the reciprocal axes of the conventional cell."]}, "run_times": {"relaxation_and_ground_state": ["The learned potential PET-MAD, first guess at the structure, which DFT may not use (20 atoms): 12 s on 4 vCPUs (Intel Xeon).", "r²SCAN+rVV10 single point, 3 runs (20 atoms): from 20 s (16 k-points, spin-polarised) to 35 s (72 k-points) on 16 vCPUs, summing to 81 s.", "r²SCAN+rVV10 single point (20 atoms, 12 k-points): 67 s on 4 vCPUs (Intel Xeon).", "r²SCAN+rVV10 relaxation, 2 runs (20 atoms): 2.0 min (16 k-points, 12 steps) and 2.2 min (12 k-points, 8 steps) on 16 vCPUs.", "r²SCAN+rVV10 single point with band energies, 2 runs (20 atoms, 16 k-points): 38 s (bands at 41 k-points) and 41 s (bands at 57 k-points) on 16 vCPUs (Intel Xeon).", "r²SCAN+rVV10+SOC single point with band energies (20 atoms, 12 k-points, bands at 15 k-points): 87 s on 16 vCPUs (AMD EPYC).", "Together these used 2.3 vCPU-hours."]}}